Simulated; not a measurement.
{"formula": "CuCo4GaS8", "space_group": "F-43m", "property": "Seebeck coefficient against doping and temperature", "of": {"carriers": "holes"}, "method": {"name": "Boltzmann equation at a constant relaxation time, on r²SCAN's bands with spin–orbit coupling", "program": "The DFT code and BoltzTraP2 26.3.1", "known_error": "In our tests on 18 doped crystals with gaps under 1 eV in r²SCAN, it missed 76 measured coefficients by 24 μV/K in the median, and nine in ten by under 100."}, "notes": ["BoltzTraP2 interpolated the bands from 104 k-points that symmetry leaves distinct, and misses further points near the edges by about 1 meV.", "Each mass is that of one parabolic band with as many holes and the same conductivity or Seebeck coefficient. Those are of the holes alone, and count the undoped crystal's own among them.", "While one sign of carrier conducts, the coefficient depends on how the relaxation time changes with energy, and not on its length. The second set of values has scattering in proportion to the density of states, which in doped crystals missed measurements by more, nearly always falling short, and sometimes had the wrong sign.", "Doping only moves the Fermi level in the static crystal's bands, which is crude at 10²¹ per cm³. Phonon drag and polarons are left out, and whether the crystal can be so doped or so heated isn't calculated.", "The remaining notes are on the crystal's structure and ground state.", "r²SCAN puts Cu's and Ag's filled d levels too high, so such a compound's gap is typically 0.6 to 1.1 eV too narrow, and can close."], "caution": "Some of these results are doubtful; see the notes after them.", "values": {"net_doping_per_cm3": [1e+18, 1e+19, 1e+20, 1e+21], "seebeck_coefficient_microvolt_per_K": {"300 K": [812, 614, 416, 218], "600 K": [486, 651, 458, 257], "900 K": [-368, -94, 442, 271]}, "seebeck_coefficient_with_scattering_by_density_of_states_microvolt_per_K": {"300 K": [787, 588, 391, 199], "600 K": [20, 638, 456, 259], "900 K": [-484, -349, 403, 281]}, "conductivity_over_relaxation_time_1e18_per_ohm_m_s": {"300 K": [0.0059, 0.059, 0.6, 6.3], "600 K": [0.0082, 0.063, 0.62, 6.3], "900 K": [0.22, 0.18, 0.59, 5.7]}, "undoped_seebeck_coefficient_microvolt_per_K": {"600 K": -538, "900 K": -392}, "undoped_seebeck_coefficient_with_scattering_by_density_of_states_microvolt_per_K": {"600 K": -721, "900 K": -491}, "undoped_conductivity_over_relaxation_time_1e18_per_ohm_m_s": {"600 K": 0.0084, "900 K": 0.23}, "undoped_carriers_of_each_sign_per_cm3": {"600 K": 2.5e+17, "900 K": 7.2e+18}, "fermi_level_below_the_valence_band_top_eV": {"300 K": [-0.18, -0.12, -0.06, 0.01], "600 K": [-0.4, -0.28, -0.17, -0.04], "900 K": [-0.48, -0.44, -0.28, -0.1]}, "conductivity_mass_in_electron_masses": {"300 K": [4.8, 4.8, 4.7, 4.5], "600 K": [4.5, 4.5, 4.5, 4.5], "900 K": [4.9, 4.9, 4.9, 4.9]}, "seebeck_mass_in_electron_masses": {"300 K": [12, 12, 12, 11], "600 K": [8.2, 8.2, 8.2, 7.7], "900 K": [6.1, 6.1, 6.1, 5.8]}, "highest_power_factor_over_relaxation_time_1e10_W_per_m_K2_s": {"300 K": 30, "600 K": 41, "900 K": 42}, "doping_at_that_power_factor_per_cm3": {"300 K": 1e+21, "600 K": 1e+21, "900 K": 1e+21}, "seebeck_coefficient_at_that_power_factor_microvolt_per_K": {"300 K": 218, "600 K": 257, "900 K": 271}, "gap_of_these_bands_eV": 0.88}, "structure": {"cell": {"a": 9.534}, "sites": [["Cu", "4a", 0, 0, 0], ["Co", "16e", 0.6277, 0.6277, 0.6277], ["Ga", "4c", 0.25, 0.25, 0.25], ["S", "16e", 0.3886, 0.3886, 0.3886], ["S", "16e", 0.8615, 0.8615, 0.8615]], "relaxed_in": "r²SCAN", "starting_structure": "a guess, made by putting other elements into another crystal's structure, and relaxing or resizing it with learned potentials"}, "ground_state": {"method": "r²SCAN", "program": "dft", "energy_above_hull_meV_per_atom": 0, "magnetic_order": "none"}, "notes_on_the_results": {"notes": ["The undoped crystal's own electrons and holes change the coefficient by 10 μV/K or more up to 10¹⁸ per cm³ at 600 K and up to 10²⁰ at 900 K, and the second set's often at heavier doping and lower temperature too. Those values, of which some even have their sign reversed, hang on the gap, and on giving electrons and holes the same relaxation time. r²SCAN usually makes a gap too narrow. HSE06 gives these bands a gap of 1.56 eV.", "The bands have a gap of 0.88 eV, against a gap of 0.90 eV without spin–orbit coupling.", "Within 0.3 eV of their top, the valence bands have maxima at Γ (one valley, shared by 2 bands) and at Γ (one valley, 0.08 eV lower).", "The undoped values hang on the gap, and the coefficient above all on the assumption that electrons and holes have the same relaxation time. At 300 K the gap is too wide for the sums to give them.", "The highest power factor is sought among the dopings of 10¹⁷ to 10²¹ per cm³ that give the coefficient the carriers' own sign, and leave the Fermi level within 0.5 eV of the gap. At 300, 600 and 900 K it is still rising at one of those limits."]}, "run_times": {"this_property": ["r²SCAN+SOC single point with band energies, 3 runs (14 atoms, 5×5×5 k-mesh): from 27 s (bands at 16 k-points) to 78 s (bands at 96 k-points) on 16 vCPUs (Intel Xeon), summing to 2.4 min.", "BoltzTraP2, band interpolation and Boltzmann transport (14 atoms, 36 bands, 104 irreducible k-points): 9 s on 4 vCPUs (AMD EPYC).", "BoltzTraP2, band interpolation and search for valleys (14 atoms, 36 bands, 104 irreducible k-points): 3 s on 4 vCPUs (AMD EPYC).", "Together these used 40 vCPU-minutes."]}}